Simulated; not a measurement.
{"film": "amorphous Ga–Zn oxide (Ga:Zn = 5:1)", "defect": "an oxygen vacancy", "series": "Oxygen vacancies in amorphous Ga–Zn oxide (Ga:Zn = 5:1), from site to site", "method": "Plane-wave PAW DFT in our DFT code, at the one k-point (¼, ¼, ¼) and at the film's own fixed lattice. r²SCAN found the structures, with the middle of a smooth cutoff at 330 eV in the searches and then at 540 eV. HSE06, DD-PBE0 and HISS are single points at those structures, at 510 eV. DD-PBE0 has 1/ε∞ = 0.309 of exact exchange, by the film's calculated ε∞, and HISS is a double range-separated hybrid. An even number of electrons was relaxed without spin, and then tested for a lower magnetic state in r²SCAN, but in the hybrids only at saddles with a narrow gap. \"HSE06, relaxed\" is no single point, but has each structure converged again in HSE06. At each charge DFT relaxed starting structures about the site, and for a full shell that stayed there a learned potential proposed more. The lowest form at the site was taken, which needn't be the lowest in the cell. Where hops were searched, it then settled, step by step, into any lower minimum that it reaches with its electrons kept, either over less than 0.2 eV or, if that minimum is no hop away, by a way no higher than its lowest hop. Values are for the settled form unless they say otherwise. A vacancy lies at that O site of the perfect film which is left over when all O are matched to those by the least movement, so it can move while trapped electrons stay on some of the same metals. An ionised one often settles at another site, and its main level then includes that move. Annealing, which wasn't done, would let an ionised one find lower sites and the glass close up further about it, and so raise its levels. A hop moves an O or H by over 1.5 Å to another site, or changes what an H is bonded to. It keeps any trapped electrons at every minimum and saddle on its way, and in r²SCAN has a barrier back of at least 0.15 eV. Its barrier is r²SCAN's highest saddle over the start, with no zero-point energy or correction for images. Where it has several, those within 0.1 eV of that one were tested too, and some lower ones, as where its prefactor is large. Its rate adds the waiting time over any of them that lengthens the wait by a quarter or more in some method. An untested one may still be the slowest. A rate is along that one way, and counts no time in any minimum but the start. A hop's end may fall further. A single hop may be undone, so these aren't the activation energies of diffusion. Climbing-image nudged elastic bands (NEBs) ran towards the likeliest neighbouring minima. A saddle was sought at each hump, and any that converged was relaxed down both sides, until saddles, or NEBs with no hump, joined the two ends, or a few rounds had run. The lowest hops found are given, with each sort of end in turn. Rates are from harmonic transition-state theory with quantum modes and no thermal expansion, times Skodje and Truhlar's tunnelling factor for a parabolic barrier. A prefactor is one saddle's rate divided by exp(−barrier/kT), so it includes the zero-point energy, which the barrier leaves out. Every method's rate has r²SCAN's prefactor, in which any other mode within 15 cm⁻¹ of zero counts as 15. The modes are the whole cell's, at the lower cutoff. Structures and charges are r²SCAN's. In, Ga and Zn count as bonded to O within 2.65, 2.35 and 2.5 Å, and to H within 2.45, 2.2 and 2.25. A bond to O is broken or made if it passes that by 0.15 Å on both sides. Coordinates are in Å from the O, the vacant site, the H or the middle of two H.", "film's_making": "The film is modelled by 8 cubic, periodic and stoichiometric cells of 174 atoms, with no surface and no hydrogen of their own. A learned potential cooled each from a melt, at 10 K/ps from 1,900 to 700 K, at no pressure. r²SCAN relaxed the cells to zero pressure, though a cube keeps a shear stress of about 1 GPa, and aged them: it put a vacancy (neutral, and +2) or a proton at each O, or a hydride beside each metal atom, relaxed, undid that and relaxed again, and kept any form that was over 0.04 eV lower with no O–O or metal–metal bond. A wider search can still find lower ones. A sputtered or ALD film isn't made so, and its structure may differ.", "known_errors": "At 34 sites r²SCAN's search was repeated with twice the effort and another seed. Of their 50 lowest barriers, 37 stayed within 0.05 eV. The rest moved by a median of 24%, and three several-fold, mostly as the defect began in another form. At the full cutoff and with opposite finite differences, 12 hops' r²SCAN prefactors moved by 0.08 of a decade (root mean square; 20%), but the harmonic approximation itself wasn't tested. Converged again in cells eight times as large, in r²SCAN at the lower cutoff, 61 barriers moved by 0.10 eV (root mean square; 12% of their mean), and most where the defect rearranges the film widely. Nine more had saddles whose filled level lay over r²SCAN's conduction edge or within 0.3 eV of it, and at least four of those ionised. Even with their electrons kept at the defect, the nine fell by 25% on average (17% in HSE06 at those structures), and two by over 75%. At the same structures, 31 r²SCAN barriers differed in VASP by 0.05 eV (root mean square; 6%). Against the RPA at the same structures, 36 barriers of defects with H were on average 12% lower in r²SCAN, and 7 to 8% in HSE06 and DD-PBE0, while HISS's scattered by 12%. For 24 of bare vacancies, the root mean square difference was 5% in HSE06 and DD-PBE0, 10% in r²SCAN and 14% in HISS. ", "lab_check": "We found no measured barrier or rate that is known to be this defect's, so these values are unchecked. Models of films' anneals and transistors' drift that were built on like calculations have missed their tests against measurements.", "cell": {"atoms": "Ga60 Zn12 O102", "side_Å": 12.83, "film's_density_g/cm³": 5.2}, "site": "cell 5, site 85 (Ga3Zn), an O that was chosen at random, apart from its cell's others", "charges": [{"charge": "+2", "start": {"vacant_O_site_in_the_perfect_film,_which_isn't_the_chosen_one": {"its_metals_(and_how_many_O_each_has)": "Ga at 1.78 Å (4 O), Ga at 1.91 Å (5 O), Ga at 1.92 Å (5 O)", "Bader_charge_e": -1.32, "electron's_potential_energy_over_the_mean_at_O_eV": -0.04}}, "search": "21 relaxations at neighbouring places, 47 NEBs and 45 saddles", "hops": [{"hop": "the vacancy moves", "saddles_on_the_way": 4, "at_the_highest": "a rearrangement on the way", "film's_change": {"furthest_move": "O by 2.41 Å", "move_over_0.5_Å": "10 O, 1 Zn and 2 Ga", "bonds_broken": "8 Ga–O and 1 Zn–O", "bonds_made": "5 Ga–O and 2 Zn–O"}, "saddle": {"its_unstable_mode_moves_most": "O", "moving_O's_metals": "Ga at 1.78 Å (4 O), Ga at 1.83 Å (4 O)", "atoms_within_3.5_Å_of_the_moving_O_xyz": "O 0.00 0.00 0.00; Ga -1.49 0.57 0.78; Ga 0.29 0.49 -1.74; Ga -0.02 -2.21 -1.36; O -1.03 -0.86 -2.24; O 2.09 0.47 -1.56; O -1.24 0.30 2.57; O -2.99 -0.23 -0.14; O -2.16 2.29 0.57; Zn 2.77 1.80 -0.14; O -0.52 1.78 -2.74; O 0.50 -3.38 -0.02; Ga -2.83 -0.76 -1.90", "imaginary_wavenumber_cm⁻¹": 108}, "end": {"metals_about_the_emptied_site": "Ga3"}, "end_over_the_start_eV": {"r²SCAN": -0.92, "HSE06": -0.87, "DD-PBE0": -0.85, "HISS": -0.89, "HSE06, relaxed": -0.87}, "barrier_eV": {"r²SCAN": 0.39, "HSE06": 0.46, "DD-PBE0": 0.5, "HISS": 0.55, "HSE06, relaxed": 0.46}, "barrier's_range_across_methods": {"eV": 0.16, "percent_of_their_mean": 34}, "zero-point_change_eV": -0.05, "other_saddles_that_slow_it": [{"over_r²SCAN's_highest_eV": {"r²SCAN": -0.09, "HSE06": -0.1, "DD-PBE0": -0.12, "HISS": -0.15}, "imaginary_wavenumber_cm⁻¹": 151, "zero-point_change_eV": -0.04, "prefactor_THz": {"100 °C": 18.0, "250 °C": 16.0, "400 °C": 15.0}}], "rates": {"100 °C": {"prefactor_THz": 38.0, "log10_of_the_rate_per_second": {"r²SCAN": 8.3, "HSE06": 7.3, "DD-PBE0": 6.9, "HISS": 6.2, "HSE06, relaxed": 7.3}, "range_in_decades": 2.1}, "250 °C": {"prefactor_THz": 32.0, "log10_of_the_rate_per_second": {"r²SCAN": 9.6, "HSE06": 9.0, "DD-PBE0": 8.7, "HISS": 8.2, "HSE06, relaxed": 8.9}, "range_in_decades": 1.4}, "400 °C": {"prefactor_THz": 30.0, "log10_of_the_rate_per_second": {"r²SCAN": 10.4, "HSE06": 9.9, "DD-PBE0": 9.7, "HISS": 9.3, "HSE06, relaxed": 9.9}, "range_in_decades": 1.1}}, "notes": ["Its rates count the other saddle given too, while the barrier and the prefactor beside them are those of r²SCAN's highest alone. A height over it is from single points at both saddles, as the search left them, with spin tested only at a narrow gap. Relaxed HSE06 takes HSE06's."]}, {"hop": "the vacancy moves", "saddles_on_the_way": 2, "film's_change": {"furthest_move": "O by 1.85 Å", "move_over_0.5_Å": "7 O and 1 Zn", "bonds_broken": "3 Ga–O and 1 Zn–O", "bonds_made": "2 Ga–O and 1 Zn–O"}, "saddle": {"its_unstable_mode_moves_most": "Ga", "moving_O's_metals": "Ga at 1.78 Å (5 O), Ga at 1.82 Å (4 O)", "atoms_within_3.5_Å_of_the_moving_O_xyz": "O 0.00 0.00 0.00; Ga 1.16 1.19 -0.61; Ga 0.01 -0.67 1.69; Ga -2.21 0.87 0.26; O -1.63 0.17 1.94; O 1.74 0.10 -2.05; O -0.56 -2.39 1.20; O -1.80 1.27 -1.81; O 0.43 2.63 1.08; O -2.99 -0.75 -0.21; Ga 1.18 -1.66 -2.36; O 2.75 1.64 0.45; O 0.73 2.77 -1.52; O 1.80 -2.55 -0.91; Ga -2.36 -2.18 0.77; O 2.27 -0.46 2.36; O -0.56 -1.56 -2.97; Ga -1.81 -0.17 -2.92; Ga 0.70 -3.40 0.29", "imaginary_wavenumber_cm⁻¹": 94}, "end": {"metals_about_the_emptied_site": "Ga3Zn"}, "end_over_the_start_eV": {"r²SCAN": 0.92, "HSE06": 0.96, "DD-PBE0": 0.96, "HISS": 0.94, "HSE06, relaxed": 0.96}, "barrier_eV": {"r²SCAN": 1.08, "HSE06": 1.17, "DD-PBE0": 1.22, "HISS": 1.22, "HSE06, relaxed": 1.17}, "barrier's_range_across_methods": {"eV": 0.14, "percent_of_their_mean": 12}, "zero-point_change_eV": -0.04, "rates": {"100 °C": {"prefactor_THz": 1800.0, "log10_of_the_rate_per_second": {"r²SCAN": 0.6, "HSE06": -0.5, "DD-PBE0": -1.2, "HISS": -1.2, "HSE06, relaxed": -0.5}, "range_in_decades": 1.8}, "250 °C": {"prefactor_THz": 2000.0, "log10_of_the_rate_per_second": {"r²SCAN": 4.9, "HSE06": 4.0, "DD-PBE0": 3.5, "HISS": 3.6, "HSE06, relaxed": 4.1}, "range_in_decades": 1.3}, "400 °C": {"prefactor_THz": 2100.0, "log10_of_the_rate_per_second": {"r²SCAN": 7.2, "HSE06": 6.6, "DD-PBE0": 6.2, "HISS": 6.2, "HSE06, relaxed": 6.6}, "range_in_decades": 1.0}}, "notes": ["Its prefactor is unusually large, as the modes are much softer at the saddle. The harmonic rate may be too high, or another of its saddles may limit it."]}, {"hop": "the vacancy moves", "saddles_on_the_way": 4, "at_the_highest": "a rearrangement on the way", "film's_change": {"furthest_move": "O by 2.60 Å", "move_over_0.5_Å": "12 O, 6 Ga and 2 Zn", "bonds_broken": "8 Ga–O and 2 Zn–O", "bonds_made": "3 Ga–O"}, "saddle": {"its_unstable_mode_moves_most": "O", "moving_O's_metals": "Ga at 1.80 Å (4 O), Ga at 1.84 Å (5 O)", "atoms_within_3.5_Å_of_the_moving_O_xyz": "O 0.00 0.00 0.00; Ga -1.53 0.31 0.90; Ga 0.21 0.02 -1.83; O 2.05 0.41 -1.66; O -1.48 -1.10 -1.99; Zn 2.23 1.55 0.12; Ga -0.43 -2.47 -1.10; O -1.17 -0.03 2.66; O -3.02 -0.70 0.26; O -0.61 1.44 -2.69; O 0.85 -1.86 -2.37; O -2.37 1.96 0.75", "imaginary_wavenumber_cm⁻¹": 124}, "end": {"metals_about_the_emptied_site": "Ga3"}, "end_over_the_start_eV": {"r²SCAN": -0.2, "HSE06": -0.2, "DD-PBE0": -0.16, "HISS": -0.2, "HSE06, relaxed": -0.22}, "barrier_eV": {"r²SCAN": 1.36, "HSE06": 1.35, "DD-PBE0": 1.35, "HISS": 1.33, "HSE06, relaxed": 1.35}, "barrier's_range_across_methods": {"eV": 0.03, "percent_of_their_mean": 2}, "zero-point_change_eV": -0.02, "rates": {"100 °C": {"prefactor_THz": 110.0, "log10_of_the_rate_per_second": {"r²SCAN": -4.3, "HSE06": -4.2, "DD-PBE0": -4.1, "HISS": -3.9, "HSE06, relaxed": -4.1}, "range_in_decades": 0.4}, "250 °C": {"prefactor_THz": 130.0, "log10_of_the_rate_per_second": {"r²SCAN": 1.0, "HSE06": 1.1, "DD-PBE0": 1.2, "HISS": 1.3, "HSE06, relaxed": 1.1}, "range_in_decades": 0.3}, "400 °C": {"prefactor_THz": 140.0, "log10_of_the_rate_per_second": {"r²SCAN": 3.9, "HSE06": 4.0, "DD-PBE0": 4.1, "HISS": 4.2, "HSE06, relaxed": 4.0}, "range_in_decades": 0.2}}}]}, {"charge": "0", "start": {"vacant_O_site_in_the_perfect_film": {"its_metals_(and_how_many_O_each_has)": "Ga at 1.88 Å (5 O), Ga at 1.89 Å (4 O), Ga at 1.90 Å (4 O), Zn at 2.39 Å (6 O)", "Bader_charge_e": -1.33, "electron's_potential_energy_over_the_mean_at_O_eV": -0.56}, "trapped_electrons": {"of_the_highest_filled_level": "Ga with 4 O has 20% (and gains 0.63 e), Ga with 3 O has 19% (and gains 0.59 e)", "closest_of_those_metals": "Ga–Ga at 2.41 Å, against 3.11 in the perfect film"}}, "search": "13 relaxations at neighbouring places, 27 NEBs and 22 saddles", "ionising": "It can give electrons to the conduction band. In r²SCAN the lowest such way found has its top 1.93 eV over the start. That is only an upper bound, and has no rate, since the band lies well over its true edge at this k-point.", "hops": "None with a converged saddle and its electrons trapped all the way was found within about 3.5 eV, which doesn't show that there is none."}], "note_on_the_runs": "A run of rough relaxations has up to four, with the time of all and the steps of the longest.", "run_times": ["rough r²SCAN relaxations of a search, in our DFT code, 11 runs (173 atoms): 450 to 3,895 s each on 4 vCPUs (AMD EPYC, Intel Xeon).", "rough r²SCAN bands, with their saddles and descents, in our DFT code, 55 runs (173 atoms): 138 to 5,775 s each on 4 vCPUs (AMD EPYC, Intel Xeon).", "rough r²SCAN bands, with their saddles and descents, in our DFT code, 19 runs (173 atoms): 220 to 2,717 s each on 8 vCPUs (AMD EPYC, AMD EPYC 9755, Intel Xeon).", "r²SCAN saddle search and single point, in our DFT code, 3 runs (173 atoms): 18 to 23 s each on one H100.", "single points in HSE06, DD-PBE0, HISS, with the search for lower states, in our DFT code, 4 runs (173 atoms): 37 to 56 s each on one H100.", "HSE06 saddle search and single point, in our DFT code, 2 runs (173 atoms): 24 to 34 s each on one H100.", "r²SCAN relaxation and single point, in our DFT code, 2 runs (173 atoms): 12 s each on one H100.", "HSE06 relaxation and single point, in our DFT code, 2 runs (173 atoms): 20 to 22 s each on one H100.", "the whole cell's rough r²SCAN force constants, by finite differences, in our DFT code, 5 runs (173 atoms): 158 to 192 s each on one H100.", "r²SCAN saddle search and single point, in our DFT code (173 atoms): 426 s on 8 vCPUs (Intel Xeon).", "single points in HSE06, DD-PBE0, HISS, with the search for lower states, in our DFT code, 2 runs (173 atoms): 1,021 to 1,077 s each on 16 vCPUs (AMD EPYC, Intel Xeon).", "HSE06 saddle search and single point, in our DFT code (173 atoms): 794 s on 16 vCPUs (AMD EPYC).", "r²SCAN relaxation and single point, in our DFT code (173 atoms): 492 s on 8 vCPUs (Intel Xeon).", "HSE06 relaxation and single point, in our DFT code (173 atoms): 563 s on 16 vCPUs (AMD EPYC).", "single points in r²SCAN, HSE06, DD-PBE0, HISS, with the search for lower states, in our DFT code, 2 runs (173 atoms): 39 s each on one H100."]}